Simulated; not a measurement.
{"formula": "CsBa2BiO5", "space_group": "Immm", "property": "orbital make-up of the electronic states", "method": {"name": "r²SCAN, with Löwdin's projections of the states", "program": "our DFT code", "known_error": "In our tests on 61 crystals, our DFT code and VASP agreed within 0.05 eV on a centre and 1 point on a share nine times in ten, but another choice of orbitals often changes a share by 10 to 60% of itself, and typically moves a centre by 0.1 eV, or by 0.3 for an early metal's d and 0.7 for a metal's p."}, "notes": ["Our DFT code projects the states on free atoms' orbitals, made orthogonal by Löwdin's method, and our own script averages over energy, so counts and shares are approximate.", "A shell's centre is the mean energy of the middle 80% of its filled states, over all its element's atoms, and its marks are the means around their 10% and 90% points. Its count includes its share of the bonds, so a formally empty shell has one too.", "What a shell has below the lowest energy that is counted, as in the 2s bands of N, O and F, is left out, so its count can be short.", "Energies are from the valence-band top, and states are counted down to −12 eV, or −17 for Cs 5p, Ba 5p and Bi 6s. A shell may have gaps between its marks, so its centre is a mean and needn't be a level. Weight in a distant band can pull a mark far out, and the centre too.", "The shares of the highest filled and the lowest empty state are means over any states that are degenerate with them. Those within 0.3 eV can differ, since a flatter band nearby can outweigh that state.", "The rest of the states lies in shells that aren't named, such as most elements' outer s, or in no orbital, as between the atoms. Most metals' empty p shells aren't projected on, so their neighbours' counts and shares take in part of that weight.", "The empty d shell of Ba is projected on for the shares, and not for the counts.", "The empty d shell of Cs isn't projected on, so the other atoms' shares take in part of that weight.", "The d shell of Ba is wide enough to take in part of the neighbours' states, so its weight in the filled states can be too high.", "These states are calculated without spin–orbit coupling, which would split Ba 5p, Bi 6p and Cs 5p.", "The remaining notes are on the crystal's structure and ground state.", "The gap in r²SCAN is typically 20 to 30% too narrow, by our tests."], "values": {"filled_shells": {"Cs 5p": {"electrons_per_atom": 5.9, "centre_eV": -7.07, "lower_mark_eV": -7.3, "upper_mark_eV": -6.7}, "Ba 5p": {"electrons_per_atom": 5.9, "centre_eV": -10.58, "lower_mark_eV": -10.8, "upper_mark_eV": -9.5}, "Bi 6s": {"electrons_per_atom": 1.0, "centre_eV": -8.16, "lower_mark_eV": -9.8, "upper_mark_eV": -6.9}, "Bi 6p": {"electrons_per_atom": 1.1, "centre_eV": -3.28, "lower_mark_eV": -5.8, "upper_mark_eV": -2.3}, "O 2p": {"electrons_per_atom": 5.2, "centre_eV": -1.21, "lower_mark_eV": -3.9, "upper_mark_eV": -0.3}}, "shares_within_0.3_eV_of_the_valence_band_top_percent": {"O 2p": 95, "Ba 5d": 2, "the rest": 4}, "shares_within_0.3_eV_of_the_conduction_band_bottom_percent": {"O 2p": 53, "Bi 6s": 22, "Ba 5d": 7, "the rest": 17}, "shares_of_the_highest_filled_state_percent": {"O 2p": 94, "Ba 5d": 1, "the rest": 5}, "shares_of_the_lowest_empty_state_percent": {"O 2p": 48, "Bi 6s": 20, "Ba 5d": 5, "the rest": 27}}, "structure": {"cell": {"a": 4.344, "b": 6.692, "c": 12.056}, "sites": [["Cs", "2a", 0, 0, 0], ["Ba", "4j", 0.5, 0, 0.2745], ["Bi", "2c", 0.5, 0.5, 0], ["O", "2d", 0.5, 0, 0.5], ["O", "8l", 0, 0.2117, 0.3698]], "relaxed_in": "r²SCAN", "starting_structure": "a guess, made by putting other elements into another crystal's structure, and relaxing or resizing it with learned potentials"}, "ground_state": {"method": "r²SCAN", "program": "our DFT code", "energy_above_hull_meV_per_atom": 0, "magnetic_order": "none"}, "notes_on_the_results": {"notes": ["The highest energy at which Cs 5p holds most of the states is −6.72 eV, and the next band begins 1.95 eV above that. The highest energy at which Ba 5p holds most of the states is −10.27 eV, and the next band begins 1.45 eV above that."]}, "run_times": {"this_property": ["Our DFT code, r²SCAN single point with density of states, 2 runs (9 atoms, 6×6×6 k-mesh, 14×14×14 k-mesh for the density of states): 32 to 38 s each on 16 vCPUs (Intel Xeon).", "Of these, the runs added for the analysis of the shells (methods run: r²SCAN) used 8.5 vCPU-minutes.", "Of these, the runs added for the analysis of the band edges (methods run: r²SCAN) used 10 vCPU-minutes.", "A calculation may also rest on runs that weren't added for it."]}}